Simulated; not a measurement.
{"formula": "Fr2RbAgF6", "space_group": "Fm-3m", "property": "effective masses", "method": {"name": "r²SCAN without spin–orbit coupling or phonons, as the bare bands' conductivity masses, averaged over each edge's carriers at 300 K", "program": "The DFT code and BoltzTraP2 26.3.1"}, "notes": ["The distance to the next band is the least at one k-point, among the states within 0.1 eV of the edge.", "The masses are averaged over magnetic domains.", "Spin–orbit coupling on its heavy atoms can change the masses markedly.", "The moments are held in their order, which a real crystal may have lost at 300 K. Another order, even of nearly the same energy, can halve or double a heavy mass.", "Values are capped at 50 mₑ. A heavier mass is only rough, and the interpolation's noise can make it far too light.", "The remaining notes are on the crystal's structure and ground state.", "Nearly all the compounds of Fr from which the hull is built are copies of like elements' compounds, so a missing competing phase is likelier than usual.", "r²SCAN can choose the wrong magnetic order, or give one to a crystal that really has none."], "caution": "Some of these results are doubtful; see the notes after them.", "structure": {"cell": {"a": 9.475}, "sites": [["Fr", "8c", 0.25, 0.25, 0.25], ["Rb", "4a", 0, 0, 0], ["Ag", "4b", 0.5, 0.5, 0.5], ["F", "24e", 0.2805, 0, 0]], "relaxed_in": "r²SCAN", "starting_structure": "a guess, made by putting other elements into another crystal's structure, with its cell estimated from like compounds, by learned potentials and a fit to DFT's volumes"}, "values": {"electron_mass_mₑ": "over 50", "electron_density_of_states_mass_mₑ": 34, "effective_density_of_conduction_states_at_300_K_per_cm3": 4.9e+21, "distance_to_the_next_conduction_band_of_its_spin_eV": 0.0, "hole_mass_mₑ": "over 50", "hole_density_of_states_mass_mₑ": 39, "effective_density_of_valence_states_at_300_K_per_cm3": 6e+21, "distance_to_the_next_valence_band_of_its_spin_eV": 0.0}, "ground_state": {"method": "r²SCAN", "program": "dft", "energy_above_hull_meV_per_atom": 0, "magnetic_order": "antiferromagnetic"}, "notes_on_the_results": {"notes": ["Electrons: 250 mₑ in all directions. Their density-of-states mass, with all bands and valleys, is 33.7 mₑ. At the edge's own wavevector, the next band of its spin lies 0.03 eV higher. Among the states within 0.1 eV of the edge, that vertical distance falls to zero.", "Holes: 150 mₑ in all directions. Their density-of-states mass, with all bands and valleys, is 38.7 mₑ. At the edge's own wavevector, the next band of its spin lies 0.02 eV lower. Among the states within 0.1 eV of the edge, that vertical distance falls to zero.", "The gap of these bands, 1.56 eV, is well under HSE06's, 3.10, so their edges may be other states than the real ones, or have other shapes.", "The magnetic cell is twice as large as the crystal's primitive cell. That folds the bands, so the next band can be the same one, brought from another wavevector.", "The interpolation failed our checks on a uniform k-mesh of 108 points, so these masses are from one of 392, with any finer points near the band edges.", "A check of the slopes at some points suggests that the interpolation makes the holes about 10% too heavy.", "The remaining notes are on the crystal's structure and ground state.", "Without a U, the gap in r²SCAN of a compound with moments on an open d shell can be several times too narrow."], "on_the_method": {"known_error": "We have no test on magnets or on bands as narrow as its electrons' and holes', whose masses depend strongly on the functional, and whose real carriers often hop as small polarons."}}, "run_times": {"this_property": ["r²SCAN single point with band energies, 9 runs (20 atoms, 108 k-points, spin-polarised): from 16 s (bands at 1 k-point) to 3.0 min (bands at 320 k-points) on 16 vCPUs, summing to 11 min.", "BoltzTraP2, band interpolation and Boltzmann transport, 2 runs (20 atoms, 8 bands): 3 s (16 irreducible k-points) and 3 s (62 irreducible k-points) on 4 vCPUs (Intel Xeon).", "Together these used 2.8 vCPU-hours."]}}